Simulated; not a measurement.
{"material": "F-43m BN(100) on I-42d MgGeAs₂(001)", "family": "junctions of semiconductors and insulators", "design": {"substrate": "MgGeAs2", "film": "BN F-43m", "fit": 1}, "method": "One abrupt interface between two stoichiometric slabs in vacuum, at 0 K, with the film strained to the substrate. Indices are on the axes of each space group's standard setting. Each crystal was relaxed beforehand in r²SCAN+rVV10 in VASP. The learned potential PET-MAD ranked its faces and endings, and with D3 chose the arrangement, and but for magnetic metals and some other magnets set the film's thinning and inner displacements and each slab's far face, which DFT holds as they are. r²SCAN+rVV10 in our DFT code (PAW, 480 eV, dipole correction) relaxed up to 6 Å on each side of the interface, and the same atoms of each slab alone, for up to three pairs of endings. The values are those of the pair with the highest work of separation less the cost of its two cuts, which is the potential's less what the bare slabs gain in DFT. Band edges are those of the unstrained bulk crystals in HSE06, plus any spin–orbit shift from r²SCAN in VASP, lined up by the atoms' potentials in each slab's middle, and followed to the interface along any field there.", "check_against_measurements": {"summary": "The valence offsets were compared with published measurements on 103 pairs, whatever face was measured, and the conduction offsets on 40, many of them derived from measured gaps. They were 0.91 and 0.93 eV off (root mean square). Half of the valence offsets were within 0.38 eV, but 19 missed by over 1 eV, and the worst by 3.9 eV. Sorted afterwards, those with a face that is said to be made neutral by a partly filled plane, or with a warning of a field, did no better than predicting no change, and those with a gap of over 6 eV were about 1.2 eV off. The work and the dipole are unchecked. About a fifth of the library was added after this comparison: most of its magnets, ordered alloys and semimetals, every crystal of over 24 atoms, and those with Pr, Nd or a noble gas.", "properties": {"valence offset": {"bar": "missed, with a mean error in a change of 0.92 eV, against a bar of 0.35 and 1.76 for predicting no change", "least_change_taken_as_resolved": "0.95 eV"}, "conduction offset": {"bar": "missed, with a mean error in a change of 0.70 eV, against a bar of 0.35 and 1.42 for predicting no change", "least_change_taken_as_resolved": "0.95 eV"}}}, "known_limit": "Our DFT code often warns that a k-mesh, which is shifted off Γ, lacks the crystal's symmetry. For 107 bulk crystals with that warning, the HSE06 gaps were within 0.1 eV of VASP's. Its effect on the slabs is untested.", "warnings": ["Nothing tests how far the two crystals would react in time, or whether this interface could be grown. Other faces, endings or oxygen contents can give very different values."], "caution": "Some of these results are doubtful; see the notes after them.", "substrate": {"formula": "MgGeAs2", "space_group": "I-42d", "lattice_lengths_A": [5.944, 5.944, 11.071], "face": "(001)", "cells_in_the_ending": 1, "outer_planes_before_relaxing": "As, MgGe at 1.4 Å, As₂ at 2.8 Å (the cut goes through a plane of As₂, and leaves it partly filled, with As)", "on_the_relaxed_bare_face": "each element's outermost atom lies at a depth of 0.0 Å for As, 0.0 Å for Mg and 0.3 Å for Ge", "hse06_gap_eV": 1.51, "r2scan_rvv10_gap_without_spin_orbit_coupling_eV": 1.25, "spin_orbit_coupling_included": true, "bare_ionisation_energy_eV": 4.64, "bare_electron_affinity_eV": 3.13}, "film": {"formula": "BN", "space_group": "F-43m", "lattice_lengths_A": [3.611, 3.611, 3.611], "face": "(100)", "cells_in_the_ending": 2, "outer_planes_before_relaxing": "B, N₂ at 0.9 Å, B₂ at 1.8 Å, N₂ at 2.7 Å", "on_the_relaxed_bare_face": "each element's outermost atom lies at a depth of 0.0 Å for B and 0.4 Å for N", "note": "The lattice lengths are the unstrained crystal's, and the bare levels the strained film's.", "hse06_gap_eV": 5.79, "r2scan_rvv10_gap_without_spin_orbit_coupling_eV": 4.96, "spin_orbit_coupling_included": false, "bare_ionisation_energy_eV": 6.8, "bare_electron_affinity_eV": 1.01}, "fit": "10 cells of BN(100) on 2 of MgGeAs₂(001), with [012] along [110], in 70.7 Å² and 224 atoms; the film is strained by +4.1% and +4.1% in the plane and −2.0% along its normal", "values": {"valence_offset_eV": -1.8, "conduction_offset_eV": 2.48, "work_of_separation_J_per_m2": 1.53, "shortest_distance_across_A": 1.95, "interface_dipole_eV": 0.36, "alignment": "straddling (type I), with the lower conduction edge in MgGeAs₂ and the higher valence edge in MgGeAs₂"}, "standard_errors": {}, "definitions": {"valence_offset_eV": "The film's valence edge less the substrate's.", "conduction_offset_eV": "The film's conduction edge less the substrate's.", "work_of_separation_J_per_m2": "The energy to part the interface into two relaxed slabs, with the film still strained.", "shortest_distance_across_A": "The shortest distance between an atom of the substrate and one of the film.", "interface_dipole_eV": "How far joining raises the film's levels against the substrate's, from where a common vacuum level puts them."}, "search": ["the learned potential PET-MAD, with D3's dispersion, relaxed 64 placings of 2 pairs of endings, and has a work of separation of 1.60 J/m² for this one", "MgGeAs₂ ends, before relaxing and in one cell of its face, in As, MgGe at 1.4 Å, As₂ at 2.8 Å (the cut goes through a plane of As₂, and leaves it partly filled, with As)", "BN(100) is made neutral by a partly filled outer plane, and ends, before relaxing and in 2 cells of its face, in B, N₂ at 0.9 Å, B₂ at 1.8 Å, N₂ at 2.7 Å"], "other_endings": ["in the same DFT with BN ending in N, B₂ at 0.9 Å, N₂ at 1.8 Å, B₂ at 2.7 Å, which ranks 0.08 J/m² behind: valence offset −2.97 eV, conduction offset +1.31 eV, dipole +2.47 eV and work of separation 1.81 J/m², with a bare ionisation energy of 10.08 eV for BN and N–Ge nearest across (its joined cell's furthest atom, of As, moved 1.91 Å; less sure, for states deep in a bare slab's gap, a rearranged joined cell, a rearranged bare slab and the start of a reaction or of mixing)"], "bonding": "shortest distance across 1.95 Å (N–Ge, the film's atom first); contacts within 1.17 times their covalent radii and 0.7 Å of both atoms' shortest: N–Ge 2.8 per nm² at 1.95–2.12 Å, B–As 2.8 per nm² at 1.97–2.09 Å, N–Mg 5.7 per nm² at 2.02–2.14 Å, B–Ge 2.8 per nm² at 2.14 Å, B–Mg 1.4 per nm² at 2.63 Å", "structure": {"cell_A": [[5.944, 5.944, 0.0], [-5.944, 5.944, 0.0], [0.0, 0.0, 50.4]], "symbols": "As Mg Ge As As Mg Ge As As Mg Ge As As Mg Ge As As Mg Ge As As Mg Ge As As Mg Ge As As Mg Ge As As Mg Ge As As Mg Ge As As Mg Ge As As Mg Ge As As Mg Ge As As Mg Ge As As Mg Ge As As Mg Ge As B N N B B N N B B N N B B N N B B N N B B N N B B N N B B N N B B N N B B N N B B N N B B N N B B N N B B N N B B N N B B N N B B N N B B N N B B N N B B N N B B N N B B N N B B N N B B N N B B N N B B N N B B N N B B N N B B N N B B N N B B N N B B N N B B N N B B N N B B N N B B N N B B N N B B N N B B N N B B N N B", "substrate_atoms": 64, "positions_from_the_learned_potential_A": [[3.68, 4.07, 7.22], [-0.21, 3.31, 8.57], [-2.63, 5.51, 8.93], [1.44, 4.6, 10.11], [-1.4, 7.3, 10.01], [-2.97, 8.87, 11.44], [0.0, 0.03, 11.52], [1.34, 1.49, 12.87], [-1.34, 10.4, 12.87], [-2.97, 5.94, 14.26], [0.0, 2.97, 14.26], [-1.49, 7.58, 15.64], [1.49, 4.31, 15.64], [0.0, 0.0, 17.02], [2.97, 2.97, 17.02], [4.31, 4.46, 18.41], [-4.31, 7.43, 18.41], [0.0, 2.97, 19.79], [-2.97, 5.94, 19.79], [1.49, 4.61, 21.17], [-1.49, 7.28, 21.17], [2.97, 2.97, 22.56], [0.0, 0.0, 22.56], [-4.46, 7.34, 23.94], [4.49, 4.53, 23.97], [-3.01, 5.66, 25.37], [0.33, 3.18, 25.21], [-1.81, 7.51, 26.68], [1.32, 4.64, 26.93], [0.06, 10.38, 28.94], [2.4, 2.79, 28.0], [0.42, 1.09, 28.03], [-2.26, 4.07, 7.22], [-0.21, 9.25, 8.57], [3.32, 5.51, 8.93], [-4.51, 4.6, 10.11], [4.55, 7.3, 10.01], [2.98, 8.87, 11.44], [0.0, 5.97, 11.52], [1.34, 7.43, 12.87], [-1.34, 4.46, 12.87], [2.97, 5.94, 14.26], [0.0, 8.92, 14.26], [-1.49, 1.63, 15.64], [1.49, 10.26, 15.64], [0.0, 5.94, 17.02], [-2.97, 2.97, 17.02], [-1.63, 4.46, 18.41], [1.63, 7.43, 18.41], [0.0, 8.92, 19.79], [2.97, 5.94, 19.79], [-4.46, 4.61, 21.17], [4.46, 7.28, 21.17], [-2.97, 2.97, 22.56], [0.0, 5.94, 22.56], [1.31, 7.42, 23.99], [-1.27, 4.4, 23.89], [3.03, 6.08, 25.58], [-0.23, 8.81, 25.25], [-1.21, 1.98, 26.56], [1.27, 9.96, 26.76], [-0.72, 6.89, 28.9], [-1.82, 3.29, 28.9], [2.09, 7.99, 27.89], [-1.02, 6.81, 43.18], [2.58, 8.61, 42.83], [0.13, 7.38, 42.83], [1.95, 9.78, 41.95], [-0.43, 8.59, 41.95], [0.77, 9.17, 41.05], [1.94, 6.83, 41.05], [-1.02, 6.81, 40.16], [1.35, 8.0, 40.16], [2.54, 8.59, 39.29], [0.17, 7.41, 39.29], [1.95, 9.78, 38.41], [-0.43, 8.59, 38.41], [0.76, 9.19, 37.52], [1.95, 6.81, 37.52], [-1.02, 6.81, 36.64], [1.35, 8.0, 36.64], [2.54, 8.59, 35.75], [0.17, 7.41, 35.75], [0.76, 6.22, 34.87], [-0.43, 8.59, 34.87], [0.76, 9.19, 33.98], [1.95, 6.81, 33.98], [-1.01, 6.82, 33.11], [1.34, 7.99, 33.1], [2.55, 8.6, 32.21], [0.13, 7.4, 32.22], [0.79, 6.21, 31.33], [-0.46, 8.6, 31.32], [0.75, 9.13, 30.45], [1.9, 6.87, 30.51], [1.42, 8.0, 29.8], [0.17, 10.37, 43.18], [-2.17, 6.23, 42.83], [-4.63, 5.01, 42.83], [-2.81, 7.4, 41.95], [-5.19, 6.22, 41.95], [-3.99, 6.79, 41.05], [-2.82, 4.45, 41.05], [0.16, 10.38, 40.16], [-3.4, 5.62, 40.16], [-2.21, 6.22, 39.29], [-4.59, 5.03, 39.29], [-2.81, 7.41, 38.41], [-5.18, 6.22, 38.41], [-4.0, 6.81, 37.52], [-2.81, 4.43, 37.52], [0.17, 10.38, 36.64], [-3.4, 5.62, 36.64], [-2.21, 6.22, 35.75], [-4.59, 5.03, 35.75], [1.95, 9.78, 34.87], [-5.18, 6.22, 34.87], [-4.0, 6.81, 33.98], [-2.81, 4.43, 33.98], [0.15, 10.37, 33.12], [-3.4, 5.62, 33.11], [-2.19, 6.23, 32.22], [-4.62, 5.01, 32.23], [1.88, 9.73, 31.35], [-5.22, 6.2, 31.37], [-3.97, 6.74, 30.5], [-2.85, 4.45, 30.4], [-3.41, 5.62, 30.08], [2.54, 5.62, 43.18], [0.2, 1.48, 42.83], [3.69, 6.19, 42.83], [-0.43, 2.65, 41.95], [3.14, 7.4, 41.95], [-1.61, 2.04, 41.05], [5.51, 5.64, 41.05], [2.54, 5.62, 40.16], [4.92, 6.81, 40.16], [0.17, 1.46, 39.29], [3.73, 6.22, 39.29], [-0.43, 2.65, 38.41], [3.14, 7.41, 38.41], [-1.62, 2.06, 37.52], [5.51, 5.62, 37.52], [2.54, 5.62, 36.64], [4.92, 6.81, 36.64], [0.17, 1.46, 35.75], [3.73, 6.22, 35.75], [4.33, 5.03, 34.87], [3.14, 7.41, 34.87], [-1.62, 2.06, 33.98], [5.51, 5.62, 33.98], [2.54, 5.62, 33.12], [4.91, 6.81, 33.11], [0.18, 1.47, 32.23], [3.71, 6.22, 32.22], [4.28, 5.03, 31.32], [3.11, 7.37, 31.3], [-1.57, 1.98, 30.37], [5.46, 5.68, 30.47], [-0.76, 0.94, 29.76], [-2.21, 3.24, 43.18], [1.39, 5.04, 42.83], [-1.06, 3.82, 42.83], [0.76, 6.22, 41.95], [-1.62, 5.03, 41.95], [-0.42, 5.6, 41.05], [0.75, 3.26, 41.05], [-2.21, 3.24, 40.16], [0.16, 4.43, 40.16], [1.35, 5.03, 39.29], [-1.02, 3.84, 39.29], [0.76, 6.22, 38.41], [-1.62, 5.03, 38.41], [-0.43, 5.62, 37.52], [0.76, 3.24, 37.52], [-2.21, 3.24, 36.64], [0.17, 4.43, 36.64], [1.35, 5.03, 35.75], [-1.02, 3.84, 35.75], [-0.43, 2.65, 34.87], [-1.62, 5.03, 34.87], [-0.43, 5.62, 33.98], [0.76, 3.24, 33.98], [-2.22, 3.25, 33.1], [0.17, 4.44, 33.11], [1.36, 5.04, 32.23], [-1.05, 3.83, 32.21], [-0.37, 2.65, 31.33], [-1.56, 5.06, 31.35], [-0.38, 5.56, 30.42], [0.73, 3.32, 30.49], [-0.03, 4.29, 29.83], [1.35, 2.05, 43.18], [-0.98, 9.8, 42.83], [2.51, 2.63, 42.83], [4.33, 5.03, 41.95], [1.95, 3.84, 41.95], [3.15, 4.41, 41.05], [-1.63, 8.02, 41.05], [1.35, 2.06, 40.16], [-2.21, 9.19, 40.16], [-1.02, 9.78, 39.29], [2.54, 2.65, 39.29], [4.33, 5.03, 38.41], [1.95, 3.84, 38.41], [3.14, 4.43, 37.52], [-1.62, 8.0, 37.52], [1.35, 2.06, 36.64], [-2.21, 9.19, 36.64], [-1.02, 9.78, 35.75], [2.54, 2.65, 35.75], [-2.81, 7.41, 34.87], [1.95, 3.84, 34.87], [3.14, 4.43, 33.98], [-1.62, 8.0, 33.98], [1.36, 2.06, 33.11], [-2.22, 9.19, 33.1], [-1.02, 9.79, 32.22], [2.53, 2.64, 32.22], [-2.78, 7.44, 31.34], [1.93, 3.87, 31.31], [3.16, 4.38, 30.5], [-1.66, 8.08, 30.39], [-2.47, 9.14, 29.8]], "relaxed_positions_A": [[3.68, 4.07, 7.22], [-0.21, 3.31, 8.57], [-2.63, 5.51, 8.93], [1.44, 4.6, 10.11], [-1.4, 7.3, 10.01], [-2.97, 8.87, 11.44], [0.0, 0.03, 11.52], [1.34, 1.49, 12.87], [-1.34, 10.4, 12.87], [-2.97, 5.94, 14.26], [0.0, 2.97, 14.26], [-1.49, 7.58, 15.64], [1.49, 4.31, 15.64], [0.0, 0.0, 17.02], [2.97, 2.97, 17.02], [4.31, 4.46, 18.41], [-4.31, 7.43, 18.41], [0.0, 2.97, 19.79], [-2.97, 5.94, 19.79], [1.49, 4.61, 21.17], [-1.49, 7.28, 21.17], [2.97, 2.97, 22.56], [0.0, 0.0, 22.56], [-4.51, 7.36, 23.97], [4.44, 4.58, 23.99], [-3.09, 5.64, 25.37], [0.34, 3.23, 25.26], [-1.74, 7.4, 26.65], [1.49, 4.61, 26.95], [0.37, 10.38, 28.97], [2.68, 2.82, 28.01], [0.77, 1.13, 28.03], [-2.26, 4.07, 7.22], [-0.21, 9.25, 8.57], [3.32, 5.51, 8.93], [-4.51, 4.6, 10.11], [4.55, 7.3, 10.01], [2.98, 8.87, 11.44], [0.0, 5.97, 11.52], [1.34, 7.43, 12.87], [-1.34, 4.46, 12.87], [2.97, 5.94, 14.26], [0.0, 8.92, 14.26], [-1.49, 1.63, 15.64], [1.49, 10.26, 15.64], [0.0, 5.94, 17.02], [-2.97, 2.97, 17.02], [-1.63, 4.46, 18.41], [1.63, 7.43, 18.41], [0.0, 8.92, 19.79], [2.97, 5.94, 19.79], [-4.46, 4.61, 21.17], [4.46, 7.28, 21.17], [-2.97, 2.97, 22.56], [0.0, 5.94, 22.56], [1.29, 7.45, 23.97], [-1.28, 4.41, 23.91], [3.02, 6.21, 25.64], [-0.29, 8.8, 25.23], [-1.07, 1.99, 26.77], [1.29, 9.86, 26.69], [-0.41, 6.88, 28.82], [-1.34, 3.32, 28.93], [1.96, 7.81, 27.79], [-0.64, 6.84, 43.16], [2.96, 8.64, 42.81], [0.51, 7.41, 42.81], [2.33, 9.81, 41.93], [-0.05, 8.62, 41.93], [1.15, 9.2, 41.03], [2.32, 6.86, 41.03], [-0.64, 6.84, 40.15], [1.73, 8.03, 40.14], [2.92, 8.62, 39.27], [0.55, 7.44, 39.27], [2.33, 9.81, 38.39], [-0.05, 8.62, 38.39], [1.14, 9.22, 37.5], [2.33, 6.84, 37.5], [-0.64, 6.84, 36.62], [1.73, 8.03, 36.62], [2.92, 8.62, 35.73], [0.55, 7.44, 35.73], [1.14, 6.25, 34.85], [-0.05, 8.62, 34.85], [1.14, 9.22, 33.97], [2.33, 6.84, 33.97], [-0.63, 6.85, 33.08], [1.72, 8.02, 33.07], [2.94, 8.64, 32.18], [0.52, 7.43, 32.19], [1.18, 6.25, 31.27], [-0.07, 8.63, 31.29], [1.15, 9.16, 30.42], [2.3, 6.9, 30.47], [1.78, 8.01, 29.74], [0.55, 10.41, 43.16], [-1.79, 6.26, 42.81], [-4.25, 5.04, 42.81], [-2.43, 7.43, 41.93], [-4.8, 6.25, 41.93], [-3.61, 6.82, 41.03], [-2.43, 4.48, 41.03], [0.55, 10.41, 40.15], [-3.02, 5.65, 40.14], [-1.83, 6.25, 39.27], [-4.21, 5.06, 39.27], [-2.43, 7.44, 38.39], [-4.8, 6.25, 38.39], [-3.61, 6.84, 37.5], [-2.43, 4.46, 37.5], [0.55, 10.41, 36.62], [-3.02, 5.65, 36.62], [-1.83, 6.25, 35.73], [-4.21, 5.06, 35.73], [2.33, 9.81, 34.85], [-4.8, 6.25, 34.85], [-3.61, 6.84, 33.97], [-2.43, 4.46, 33.97], [0.53, 10.4, 33.09], [-3.02, 5.64, 33.08], [-1.8, 6.26, 32.18], [-4.22, 5.04, 32.19], [2.26, 9.75, 31.32], [-4.84, 6.23, 31.34], [-3.59, 6.77, 30.46], [-2.46, 4.47, 30.31], [-3.03, 5.66, 30.02], [2.92, 5.65, 43.16], [0.59, 1.51, 42.81], [4.07, 6.23, 42.81], [-0.05, 2.68, 41.93], [3.52, 7.44, 41.93], [-1.23, 2.07, 41.03], [5.89, 5.67, 41.03], [2.92, 5.65, 40.15], [5.3, 6.84, 40.14], [0.55, 1.49, 39.27], [4.11, 6.25, 39.27], [-0.05, 2.68, 38.39], [3.52, 7.44, 38.39], [-1.24, 2.09, 37.5], [5.9, 5.65, 37.5], [2.92, 5.65, 36.62], [5.3, 6.84, 36.62], [0.55, 1.49, 35.73], [4.11, 6.25, 35.73], [4.71, 5.06, 34.85], [3.52, 7.44, 34.85], [-1.24, 2.09, 33.97], [5.9, 5.65, 33.97], [2.92, 5.66, 33.08], [5.29, 6.84, 33.08], [0.56, 1.5, 32.2], [4.1, 6.24, 32.2], [4.67, 5.05, 31.31], [3.49, 7.38, 31.27], [-1.21, 1.99, 30.35], [5.84, 5.7, 30.47], [-0.38, 0.96, 29.76], [-1.83, 3.27, 43.16], [1.77, 5.07, 42.81], [-0.68, 3.85, 42.81], [1.14, 6.25, 41.93], [-1.24, 5.06, 41.93], [-0.04, 5.63, 41.03], [1.13, 3.29, 41.03], [-1.83, 3.28, 40.15], [0.55, 4.46, 40.14], [1.73, 5.06, 39.27], [-0.64, 3.87, 39.27], [1.14, 6.25, 38.39], [-1.24, 5.06, 38.39], [-0.05, 5.65, 37.5], [1.14, 3.28, 37.5], [-1.83, 3.28, 36.62], [0.55, 4.46, 36.62], [1.73, 5.06, 35.73], [-0.64, 3.87, 35.73], [-0.05, 2.68, 34.85], [-1.24, 5.06, 34.85], [-0.05, 5.65, 33.97], [1.14, 3.28, 33.97], [-1.84, 3.28, 33.07], [0.56, 4.47, 33.08], [1.75, 5.08, 32.2], [-0.66, 3.87, 32.18], [0.01, 2.68, 31.31], [-1.16, 5.1, 31.31], [0.0, 5.6, 30.38], [1.12, 3.35, 30.47], [0.35, 4.32, 29.77], [1.73, 2.08, 43.16], [-0.6, 9.83, 42.81], [2.89, 2.66, 42.81], [4.71, 5.06, 41.93], [2.33, 3.87, 41.93], [3.53, 4.44, 41.03], [-1.25, 8.05, 41.03], [1.73, 2.09, 40.15], [-1.83, 9.22, 40.14], [-0.64, 9.81, 39.27], [2.92, 2.68, 39.27], [4.71, 5.06, 38.39], [2.33, 3.87, 38.39], [3.52, 4.46, 37.5], [-1.24, 8.03, 37.5], [1.73, 2.09, 36.62], [-1.83, 9.22, 36.62], [-0.64, 9.81, 35.73], [2.92, 2.68, 35.73], [-2.43, 7.44, 34.85], [2.33, 3.87, 34.85], [3.52, 4.46, 33.97], [-1.24, 8.03, 33.97], [1.75, 2.09, 33.08], [-1.83, 9.22, 33.08], [-0.63, 9.82, 32.21], [2.92, 2.68, 32.19], [-2.41, 7.47, 31.3], [2.3, 3.92, 31.27], [3.56, 4.42, 30.45], [-1.27, 8.11, 30.35], [-2.13, 9.16, 29.79]], "largest_force_eV_per_A": 0.176}, "notes_on_the_results": {"warnings": ["MgGeAs₂'s bare levels, and so the dipole, are those of its partly filled plane, and may be far from a real surface's. So may the line-up, where the crystals hardly bond.", "BN's bare levels, and so the dipole, are those of its partly filled plane, and may be far from a real surface's. So may the line-up, where the crystals hardly bond.", "The joined cell has rearranged, moving an atom of Ge in MgGeAs₂ by 1.9 Å, and another search could end elsewhere.", "The crystals have begun to react or mix, and the values include that. These atoms have lost at least half of their shortest bonds to their own crystal, and are bonded to the other: 1 Ge of MgGeAs₂ (from As to N).", "Alone, the slab of MgGeAs₂ has rearranged, moving an atom of As by 1.6 Å. Its bare levels are that slab's, and the work is measured against it."]}, "run_times": ["structure search with the learned potential PET-MAD and D3 (224 atoms): 1,047 s on 16 vCPUs (AMD EPYC).", "r²SCAN+rVV10 potentials and edges of a bulk crystal in our DFT code, 2 runs (2 to 8 atoms): 5 to 6 s each on 16 vCPUs (AMD EPYC).", "HSE06 band edges of a bulk crystal in our DFT code, 2 runs (2 to 8 atoms): 6 to 21 s each on 16 vCPUs (AMD EPYC).", "r²SCAN+rVV10 relaxation of a slab in our DFT code, 6 runs (64 to 224 atoms): 107 to 2,308 s each on 16 vCPUs (Intel Xeon).", "r²SCAN+rVV10 single point of a slab in our DFT code, 5 runs (64 to 224 atoms): 85 to 552 s each on 16 vCPUs (Intel Xeon)."]}